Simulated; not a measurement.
{"series": "The size of Au on a site of Ge in crystals with a gap, at the charge -1", "what_changes": "the host", "about": "These values are gathered from the members' own records, and the series may have further members that aren't given here. A pair of members is compared in the methods that have both. The methods disagree on it if two put it in opposite orders, each by more than any stated margin, and it's otherwise too close to tell if one is within that margin. Signs are counted likewise. A percentage is null where the mean size is within the margin. Agreement between methods doesn't show that they're right.", "quantities": [{"quantity": "the relaxation volume with the Fermi level tied to the valence band's edge, in Å³", "methods_and_checks": ["Plane-wave PAW DFT, from supercells' stresses, with each method on its own lattice. Against measurements, and as a share of their mean size, HSE06 missed the volumes of 12 dopants in Si, Ge, GaAs and diamond by 20% on average, the pressure shifts of 16 levels in Si, Ge, GaAs and InP by 19%, and the traceless dipoles of 6 defects in Si and diamond by 26%, with every clear sign right. Most of those levels' shifts are largely the band's own. No other host was checked, and so no oxide or nitride."], "members": [{"member": "germanium", "note": "This volume may depend on the supercell."}, {"member": "rutile GeO2", "HSE06": 11.9, "DD-r²SCAN": 11.7, "r²SCAN": 12.3}]}]}